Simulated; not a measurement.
{"material": "I-42m Zr₃GeO₈(001) on P6₃mc CdS(11-20)", "family": "junctions of semiconductors and insulators", "design": {"substrate": "CdS", "film": "Zr3GeO8", "fit": 1}, "method": "One abrupt interface between two stoichiometric slabs in vacuum, at 0 K, with the film strained to the substrate. The bulk runs that line the slabs up are on that build too, but HSE06's edges are from an earlier one, and keep the places that they have there against the middle of r²SCAN+rVV10's gap. Indices are on the axes of each space group's standard setting. Each crystal was relaxed beforehand in r²SCAN+rVV10 in VASP. The learned potential PET-MAD ranked its faces and endings, and with D3 chose the arrangement, and but for magnetic metals and some other magnets set the film's thinning and inner displacements and each slab's far face, which DFT at first holds as they are. On earlier builds of our DFT code (PAW, 480 eV, dipole correction), r²SCAN+rVV10 first relaxed up to 6 Å on each side of the interface, and the same atoms of each slab alone, for up to three pairs of endings. The reported pair is the one that then had the highest work of separation less the cost of its two cuts, which is the potential's less what the bare slabs gain in DFT. Our DFT code's own optimiser moved every atom of the film, in the joined cell and alone, and the substrate's outer layers in the joined cell. The bare substrate stayed as it was. Band edges are those of the unstrained bulk crystals in HSE06, plus any spin–orbit shift, lined up by the atoms' potentials in each slab's middle, and followed to the interface along any field there. The spin–orbit shifts of CdS and Zr₃GeO₈ are from r²SCAN in VASP.", "check_against_measurements": {"summary": "The valence offsets were compared with published measurements on 103 pairs, whatever face was measured, and the conduction offsets on 40, many of them derived from measured gaps. They were 0.91 and 0.93 eV off (root mean square). Half of the valence offsets were within 0.38 eV, but 19 missed by over 1 eV, and the worst by 3.9 eV. Sorted afterwards, those with a face that is said to be made neutral by a partly filled plane, or with a warning of a field, did no better than predicting no change, and those with a gap of over 6 eV were about 1.2 eV off. The work and the dipole are unchecked. About a fifth of the library was added after this comparison: most of its magnets, ordered alloys and semimetals, every crystal of over 24 atoms, and those with Pr, Nd or a noble gas.", "properties": {"valence offset": {"bar": "missed, with a mean error in a change of 0.92 eV, against a bar of 0.35 and 1.76 for predicting no change", "least_change_taken_as_resolved": "0.95 eV"}, "conduction offset": {"bar": "missed, with a mean error in a change of 0.70 eV, against a bar of 0.35 and 1.42 for predicting no change", "least_change_taken_as_resolved": "0.95 eV"}}}, "known_limit": "Our DFT code often warns that a k-mesh, which is shifted off Γ, lacks the crystal's symmetry. For 107 bulk crystals with that warning, the HSE06 gaps were within 0.1 eV of VASP's. Its effect on the slabs is untested.", "warnings": ["Nothing tests how far the two crystals would react in time, or whether this interface could be grown. Other faces, endings or oxygen contents can give very different values."], "caution": "Some of these results are doubtful; see the notes after them.", "substrate": {"formula": "CdS", "space_group": "P6_3mc", "lattice_lengths_A": [4.149, 4.149, 6.761], "face": "(11-20)", "cells_in_the_ending": 1, "outer_planes_before_relaxing": "Cd₂S₂, Cd₂S₂ at 2.1 Å", "on_the_relaxed_bare_face": "each element's outermost atom lies at a depth of 0.0 Å for S and 0.6 Å for Cd", "hse06_gap_eV": 2.19, "r2scan_rvv10_gap_without_spin_orbit_coupling_eV": 1.59, "spin_orbit_coupling_included": true, "bare_ionisation_energy_eV": 6.67, "bare_electron_affinity_eV": 4.48}, "film": {"formula": "Zr3GeO8", "space_group": "I-42m", "lattice_lengths_A": [5.009, 5.009, 10.454], "face": "(001)", "cells_in_the_ending": 1, "outer_planes_before_relaxing": "O₂, ZrGe at 0.9 Å, O₂ at 1.9 Å, O₂ at 2.6 Å", "on_the_relaxed_bare_face": "each element's outermost atom lies at a depth of 0.0 Å for O, 0.8 Å for Ge and 1.0 Å for Zr", "note": "The lattice lengths are the unstrained crystal's, and the bare levels the strained film's.", "hse06_gap_eV": 5.72, "r2scan_rvv10_gap_without_spin_orbit_coupling_eV": 4.57, "spin_orbit_coupling_included": true, "bare_ionisation_energy_eV": 8.68, "bare_electron_affinity_eV": 2.96}, "fit": "2 cells of Zr₃GeO₈(001) on 1 of CdS(11-20), with [110] along [0001], in 48.6 Å² and 132 atoms; the film is strained by +1.5% and −4.6% in the plane, and started at +1.4% along its normal", "values": {"valence_offset_eV": -1.86, "conduction_offset_eV": 1.66, "work_of_separation_J_per_m2": 0.56, "shortest_distance_across_A": 2.32, "interface_dipole_eV": 0.14, "alignment": "straddling (type I), with the lower conduction edge in CdS and the higher valence edge in CdS"}, "standard_errors": {}, "definitions": {"valence_offset_eV": "The film's valence edge less the substrate's.", "conduction_offset_eV": "The film's conduction edge less the substrate's.", "work_of_separation_J_per_m2": "The energy to part the interface into two relaxed slabs, with the film still strained.", "shortest_distance_across_A": "The shortest distance between an atom of the substrate and one of the film.", "interface_dipole_eV": "How far joining raises the film's levels against the substrate's, from where a common vacuum level puts them."}, "search": ["the learned potential PET-MAD, with D3's dispersion, relaxed 32 placings of 2 pairs of endings, and has a work of separation of 0.58 J/m² for this one", "CdS ends, before relaxing and in one cell of its face, in Cd₂S₂, Cd₂S₂ at 2.1 Å", "Zr₃GeO₈ ends, before relaxing and in one cell of its face, in O₂, ZrGe at 0.9 Å, O₂ at 1.9 Å, O₂ at 2.6 Å"], "other_endings": ["ranked 0.37 J/m² behind, while the films were nearly rigid, was the pair with Zr₃GeO₈ ending in O₂, Zr₂ at 1.0 Å, O₂ at 1.9 Å, O₂ at 2.6 Å", "only the first pair of endings had its film freed, so the others' values aren't given"], "bonding": "shortest distance across 2.32 Å (O–Cd, the film's atom first); contacts within 1.17 times their covalent radii and 0.7 Å of both atoms' shortest: O–Cd 4.1 per nm² at 2.32–2.33 Å, Zr–S 4.1 per nm² at 2.84 Å", "structure": {"cell_A": [[6.761, 0.0, 0.0], [0.0, 7.187, 0.0], [0.0, 0.0, 53.76]], "symbols": "Cd Cd S S Cd Cd S S Cd Cd S S Cd Cd S S Cd Cd S S Cd Cd S S Cd Cd S S Cd Cd S S Cd Cd S S O O Zr Zr O O O O Zr Ge O O O O Zr Zr O O O O Zr Ge O O O O Zr Zr O O O O Zr Ge O O O O Zr Zr O O O O Zr Ge O O O O Zr Zr O O O O Zr Ge O O O O Zr Zr O O O O Zr Ge O O O O Zr Zr O O O O Zr Ge O O O O Zr Zr O O O O Zr Ge O O", "substrate_atoms": 36, "positions_from_the_learned_potential_A": [[6.43, 4.38, 8.01], [3.05, 2.8, 8.01], [4.12, 4.92, 7.39], [0.74, 2.27, 7.39], [6.75, 1.17, 9.51], [3.37, 6.02, 9.51], [4.19, 1.24, 9.61], [0.81, 5.95, 9.61], [6.74, 4.77, 11.7], [3.36, 2.42, 11.7], [4.19, 4.81, 11.63], [0.81, 2.37, 11.63], [0.0, 1.2, 13.73], [3.38, 5.99, 13.73], [4.22, 1.2, 13.73], [0.84, 5.99, 13.73], [0.0, 4.79, 15.8], [3.38, 2.4, 15.8], [4.22, 4.79, 15.8], [0.84, 2.4, 15.8], [0.0, 1.2, 17.88], [3.38, 5.99, 17.88], [4.22, 1.2, 17.88], [0.84, 5.99, 17.88], [6.75, 4.79, 19.94], [3.37, 2.39, 19.94], [4.21, 4.78, 19.95], [0.83, 2.4, 19.95], [6.74, 1.24, 22.06], [3.36, 5.94, 22.05], [4.23, 1.12, 21.96], [0.85, 6.06, 21.95], [6.69, 4.7, 23.81], [3.31, 2.47, 23.82], [4.24, 4.74, 24.05], [0.85, 2.43, 24.06], [0.89, 7.11, 46.37], [0.89, 3.26, 46.37], [2.58, 6.98, 45.34], [5.96, 6.98, 45.34], [6.28, 5.19, 44.47], [2.27, 5.19, 44.47], [0.9, 0.03, 43.63], [0.89, 3.15, 43.63], [0.9, 5.19, 42.73], [0.9, 1.59, 42.79], [2.83, 5.18, 41.79], [5.72, 5.19, 41.79], [0.89, 3.79, 41.05], [0.9, 6.59, 41.05], [5.97, 6.98, 40.04], [2.59, 6.98, 40.04], [2.93, 5.19, 39.12], [5.62, 5.19, 39.11], [0.9, 3.64, 38.37], [0.88, 6.74, 38.37], [0.9, 1.59, 37.41], [0.9, 5.19, 37.49], [6.23, 5.17, 36.48], [2.32, 5.2, 36.48], [0.89, 0.2, 35.75], [0.9, 2.99, 35.75], [2.59, 6.98, 34.74], [5.97, 6.98, 34.74], [6.31, 5.19, 33.82], [2.24, 5.19, 33.81], [0.9, 0.04, 33.07], [0.88, 3.14, 33.07], [0.9, 5.19, 32.11], [0.9, 1.59, 32.19], [2.84, 5.13, 31.19], [5.7, 5.17, 31.18], [0.89, 3.79, 30.44], [0.9, 6.59, 30.4], [5.98, 7.15, 29.45], [2.56, 7.17, 29.43], [2.89, 5.33, 28.54], [5.66, 5.35, 28.51], [0.88, 3.76, 27.65], [0.89, 6.99, 27.72], [0.86, 1.79, 26.81], [0.9, 5.4, 26.91], [6.21, 5.45, 25.93], [2.37, 5.45, 25.97], [4.27, 3.52, 46.37], [4.27, 6.86, 46.37], [5.96, 3.39, 45.34], [2.58, 3.39, 45.34], [2.9, 1.59, 44.47], [5.65, 1.59, 44.47], [4.28, 3.63, 43.63], [4.27, 6.75, 43.63], [4.28, 1.59, 42.73], [4.28, 5.19, 42.79], [6.21, 1.59, 41.79], [2.34, 1.6, 41.79], [4.27, 0.2, 41.05], [4.28, 2.99, 41.05], [2.59, 3.39, 40.04], [5.97, 3.39, 40.04], [6.31, 1.59, 39.12], [2.24, 1.59, 39.11], [4.28, 0.04, 38.37], [4.26, 3.14, 38.37], [4.28, 5.19, 37.41], [4.28, 1.59, 37.49], [2.85, 1.58, 36.48], [5.7, 1.61, 36.48], [4.27, 3.79, 35.75], [4.28, 6.59, 35.75], [5.97, 3.39, 34.74], [2.59, 3.39, 34.74], [2.93, 1.59, 33.82], [5.62, 1.59, 33.81], [4.28, 3.64, 33.07], [4.26, 6.74, 33.07], [4.28, 1.59, 32.11], [4.28, 5.19, 32.19], [6.22, 1.55, 31.19], [2.32, 1.58, 31.17], [4.27, 0.19, 30.45], [4.28, 3.0, 30.39], [2.6, 3.55, 29.45], [5.94, 3.58, 29.43], [6.27, 1.76, 28.54], [2.28, 1.77, 28.51], [4.26, 0.13, 27.73], [4.27, 3.36, 27.64], [4.24, 5.33, 26.81], [4.29, 1.71, 26.9], [2.84, 1.67, 25.93], [5.75, 1.66, 25.97]], "relaxed_positions_A": [[6.43, 4.38, 8.01], [3.05, 2.8, 8.01], [4.12, 4.92, 7.39], [0.74, 2.27, 7.39], [6.75, 1.17, 9.51], [3.37, 6.02, 9.51], [4.19, 1.24, 9.61], [0.81, 5.95, 9.61], [6.74, 4.77, 11.7], [3.36, 2.42, 11.7], [4.19, 4.81, 11.63], [0.81, 2.37, 11.63], [0.0, 1.2, 13.73], [3.38, 5.99, 13.73], [4.22, 1.2, 13.73], [0.84, 5.99, 13.73], [0.0, 4.79, 15.8], [3.38, 2.4, 15.8], [4.22, 4.79, 15.8], [0.84, 2.4, 15.8], [0.0, 1.2, 17.88], [3.38, 5.99, 17.88], [4.22, 1.2, 17.88], [0.84, 5.99, 17.88], [6.75, 4.81, 19.94], [3.37, 2.4, 19.93], [4.22, 4.79, 19.96], [0.84, 2.43, 19.94], [6.76, 1.29, 22.06], [3.38, 5.96, 22.06], [4.25, 1.15, 21.96], [0.86, 6.1, 21.95], [6.69, 4.78, 23.82], [3.31, 2.51, 23.8], [4.24, 4.78, 24.09], [0.86, 2.51, 24.06], [0.93, 7.24, 46.39], [0.91, 3.37, 46.39], [2.62, 7.11, 45.37], [6.0, 7.11, 45.37], [6.3, 5.31, 44.49], [2.3, 5.31, 44.5], [0.92, 0.15, 43.66], [0.92, 3.29, 43.66], [0.92, 5.3, 42.75], [0.92, 1.72, 42.83], [2.86, 5.34, 41.83], [5.74, 5.34, 41.83], [0.92, 3.9, 41.03], [0.92, 6.71, 41.09], [5.97, 6.89, 40.07], [2.63, 6.89, 40.07], [2.94, 5.11, 39.15], [5.66, 5.11, 39.14], [0.92, 3.54, 38.38], [0.92, 6.66, 38.4], [0.92, 1.52, 37.44], [0.92, 5.11, 37.55], [6.25, 5.07, 36.53], [2.35, 5.07, 36.53], [0.92, 0.1, 35.8], [0.92, 2.91, 35.73], [2.63, 7.12, 34.78], [5.97, 7.11, 34.78], [6.31, 5.31, 33.84], [2.27, 5.3, 33.86], [0.92, 0.15, 33.11], [0.91, 3.28, 33.08], [0.92, 5.32, 32.14], [0.92, 1.71, 32.25], [2.86, 5.26, 31.25], [5.72, 5.28, 31.23], [0.91, 3.92, 30.47], [0.92, 6.72, 30.44], [6.0, 7.29, 29.48], [2.59, 7.3, 29.47], [2.93, 5.47, 28.59], [5.68, 5.48, 28.55], [0.91, 3.9, 27.7], [0.91, 7.12, 27.76], [0.89, 1.92, 26.84], [0.92, 5.54, 26.93], [6.23, 5.57, 25.96], [2.4, 5.6, 26.02], [4.29, 3.65, 46.39], [4.31, 6.97, 46.39], [5.98, 3.51, 45.37], [2.6, 3.51, 45.37], [2.92, 1.72, 44.49], [5.68, 1.72, 44.5], [4.3, 3.74, 43.66], [4.3, 6.88, 43.66], [4.3, 1.71, 42.75], [4.3, 5.31, 42.83], [6.24, 1.75, 41.83], [2.36, 1.74, 41.83], [4.3, 0.31, 41.03], [4.3, 3.12, 41.09], [2.59, 3.3, 40.07], [6.01, 3.3, 40.07], [6.32, 1.52, 39.15], [2.28, 1.52, 39.14], [4.3, -0.06, 38.39], [4.3, 3.07, 38.4], [4.3, 5.11, 37.44], [4.3, 1.51, 37.55], [2.87, 1.48, 36.53], [5.73, 1.48, 36.53], [4.3, 3.7, 35.8], [4.3, 6.51, 35.73], [6.01, 3.52, 34.78], [2.59, 3.52, 34.78], [2.93, 1.71, 33.84], [5.66, 1.71, 33.85], [4.3, 3.75, 33.11], [4.29, 6.88, 33.09], [4.3, 1.72, 32.14], [4.3, 5.3, 32.25], [6.24, 1.67, 31.25], [2.34, 1.7, 31.23], [4.29, 0.32, 30.49], [4.3, 3.12, 30.43], [2.62, 3.69, 29.49], [5.96, 3.71, 29.47], [6.31, 1.9, 28.59], [2.3, 1.9, 28.55], [4.29, 0.27, 27.78], [4.3, 3.49, 27.69], [4.27, 5.46, 26.85], [4.3, 1.85, 26.94], [2.85, 1.81, 25.97], [5.78, 1.79, 26.02]], "largest_force_eV_per_A": 0.034}, "notes_on_the_results": {"warnings": ["The slab of Zr₃GeO₈ carries a field, by which its levels are put 0.23 eV lower at the interface than in its middle. The values are less sure for that.", "The film is thin, and has vacuum above it, so one under an electrode could keep more polarisation. Where the cell is wide enough, it may have lost its field by splitting into columns that are polarised in opposite directions, in a pattern that depends on the cell and can differ between the joined cell and the film alone. The comparison with measurements had nearly rigid films, and doesn't test a freed one.", "The pairs of endings were ranked with nearly rigid films, and another could come first if its film were freed too. The standard errors don't allow for that, or for a tie."]}, "run_times": ["structure search with the learned potential PET-MAD and D3 (132 atoms): 332 s on 16 vCPUs (Intel Xeon).", "r²SCAN+rVV10 potentials and edges of a bulk crystal in our DFT code, 2 runs (4 to 12 atoms): 5 to 9 s each on 16 vCPUs (Intel Xeon).", "HSE06 band edges of a bulk crystal in our DFT code, 2 runs (4 to 12 atoms): 13 to 23 s each on 16 vCPUs (AMD EPYC, Intel Xeon).", "r²SCAN+rVV10 relaxation of a slab in our DFT code, 5 runs (36 to 132 atoms): 16 to 277 s each on 16 vCPUs (AMD EPYC, Intel Xeon).", "r²SCAN+rVV10 single point of a slab in our DFT code, 5 runs (36 to 132 atoms): 57 to 174 s each on 16 vCPUs (AMD EPYC, Intel Xeon).", "r²SCAN+rVV10 single point of a slab in our DFT code, 4 runs (96 to 132 atoms): 93 to 200 s each on 16 vCPUs (AMD EPYC, Intel Xeon).", "r²SCAN+rVV10 single point of a slab in our DFT code (36 atoms): 46 s on 8 vCPUs (AMD EPYC).", "potentials and band edges of a bulk crystal in our DFT code, in r²SCAN+rVV10, 2 runs (4 to 12 atoms): 7 to 9 s each on 16 vCPUs (Intel Xeon).", "r²SCAN+rVV10 relaxation of a slab in our DFT code, by its own optimiser, 2 runs (96 to 132 atoms): 44 to 122 s each on 32 vCPUs (AMD EPYC).", "HSE06 band edges of CdS, at listed points and over the zone, in our DFT code (4 atoms): 12 s on 16 vCPUs (AMD EPYC).", "HSE06 band edges of Zr₃GeO₈, at listed points and over the zone, in our DFT code (12 atoms): 20 s on 16 vCPUs (AMD EPYC)."]}